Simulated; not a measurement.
{"formula": "MnTi5Se10", "space_group": "P-1", "property": "band gap", "method": {"name": "HSE06, without phonons or spin–orbit coupling", "program": "dft", "known_error": "In our tests on 44 magnetic insulators of 3d metals, HSE06 missed the measured gap, mostly an edge of absorption, by 0.7 eV on average, and was usually too wide."}, "notes": ["HSE06 can hold up moments and open a false gap in a compound that is really a metal, as many with one d electron or a mixed valence are.", "The remaining notes are on the crystal's structure and ground state.", "Without a U, r²SCAN can turn an insulating sulfide or selenide with moments into a metal, as r²SCAN did GaV₄S₈ in our tests, though most such metals had no gap in HSE06 either.", "r²SCAN can give a metal moments that are too large, or that the real one lacks, and can choose the wrong order."], "values": {"band_gap_eV": 0.34, "gap_type": null, "least_direct_gap_eV": null}, "structure": {"cell": {"a": 6.216, "b": 7.227, "c": 8.784, "alpha": 108.16, "beta": 110.38, "gamma": 90.35}, "sites": [["Mn", "1a", 0, 0, 0], ["Ti", "1e", 0.5, 0.5, 0], ["Ti", "2i", 0.091, 0.6989, 0.2025], ["Ti", "2i", 0.3122, 0.1019, 0.5994], ["Se", "2i", 0.0167, 0.9512, 0.6938], ["Se", "2i", 0.1906, 0.4438, 0.7026], ["Se", "2i", 0.2173, 0.3555, 0.1025], ["Se", "2i", 0.3855, 0.8449, 0.1013], ["Se", "2i", 0.412, 0.7539, 0.4977]], "relaxed_in": "r²SCAN", "starting_structure": "a guess, made by putting other elements into another crystal's structure, and relaxing or resizing it with learned potentials"}, "ground_state": {"method": "r²SCAN", "program": "dft", "energy_above_hull_meV_per_atom": 3, "band_gap_eV": 0.0, "magnetic_order": "antiferromagnetic"}, "notes_on_the_results": {"notes": ["Whether the gap is direct is left open, since the calculated cell, of 32 atoms, is nearly 10 copies of a smaller one, whose bands it folds together."]}, "run_times": {"this_property": ["HSE06 single point with band energies, 3 runs (32 atoms, 12 k-points, spin-polarised): from 2.5 min (bands at 7 k-points) to 3.8 min (bands at 13 k-points) on 32 vCPUs, summing to 9.3 min.", "PBEsol+U single point, 2 runs (32 atoms, 4 k-points, spin-polarised): 24 s each on 4 vCPUs (Intel Xeon).", "PBEsol+U search for the lowest filling of the orbitals (32 atoms, 4 k-points, spin-polarised, light settings): 2.1 min on 16 vCPUs (AMD EPYC).", "Together these used 5.6 vCPU-hours."]}}